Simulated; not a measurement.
{"material": "amorphous Si₅₂Ta₂₇Y₂₁ oxynitride with 30% N", "family": "silicate, aluminate and oxynitride glasses", "design": {"Al": 0, "Mg": 0, "Sr": 0, "La": 0, "Y": 21, "Sc": 0, "Ta": 27, "Ti": 0, "nitrogen": 30}, "nominal_atomic_percent": {"Si": 18.8, "Ta": 9.76, "Y": 7.59, "O": 44.69, "N": 19.15}, "method": "One small cell of this glass, which a learned potential quenched from the melt. r²SCAN in the DFT code relaxed the atoms without spin, in a cell whose volume the potential had set, and HSE06 was run on the result. A gap lies between a cell's highest filled and lowest empty levels at Γ, so tail and defect states count. The formation energy is from the elements' crystals and O₂ and N₂ molecules, with no correction. The quench is many orders of magnitude faster than any real melt's, and the glass has no hydrogen or pores, so a deposited film may be denser or lighter. This composition may crystallise, unmix or lose nitrogen when it is really melted.", "check_against_measurements": "None of these values has been checked against measurements.", "atoms_in_the_cell": {"N": 16, "O": 37, "Si": 16, "Ta": 8, "Y": 6}, "shows_crystalline_order": false, "formation_energy_ev_per_atom": -2.459, "r2scan_gap_ev": 3.335, "hse06_gap_ev": 4.305, "relaxation": {"converged": true, "steps": 15, "energy_change_ev": -0.357, "largest_force_left_ev_per_angstrom": 0.037}, "structure_from_the_learned_potential": {"cubic_cell_side_angstrom": 10.409, "positions_angstrom": {"N": [[2.292, 7.385, 2.14], [8.754, 5.062, 9.857], [7.278, 5.945, 2.373], [7.319, 1.043, 3.364], [9.587, 2.317, 5.449], [8.77, 0.926, 7.448], [7.413, 8.251, 3.37], [3.45, 4.439, 4.105], [8.959, 9.856, 4.984], [2.485, 2.815, 6.319], [5.274, 6.485, 4.213], [9.994, 7.107, 2.977], [6.164, 3.663, 3.681], [3.152, 9.935, 4.756], [7.67, 3.324, 1.328], [1.017, 3.921, 3.953]], "O": [[3.832, 2.633, 0.361], [8.138, 4.761, 7.126], [0.826, 6.219, 9.015], [9.3, 0.58, 0.113], [4.737, 3.01, 8.299], [7.188, 7.151, 6.26], [6.024, 7.899, 8.741], [2.134, 7.873, 7.651], [1.168, 7.863, 5.31], [2.36, 4.141, 8.768], [0.721, 0.129, 6.374], [5.428, 4.985, 6.086], [8.909, 9.891, 2.121], [4.234, 0.298, 2.254], [8.345, 7.806, 0.801], [8.51, 9.133, 9.293], [1.467, 5.433, 6.593], [6.837, 0.766, 0.523], [3.751, 8.821, 10.199], [5.961, 0.415, 8.476], [2.691, 1.942, 3.589], [6.066, 4.656, 9.897], [3.577, 9.875, 7.552], [0.656, 5.716, 1.036], [3.607, 5.112, 1.018], [5.206, 7.593, 1.762], [9.876, 2.034, 2.718], [4.508, 7.472, 6.548], [4.968, 1.393, 4.647], [0.708, 3.138, 0.434], [3.835, 6.377, 9.315], [6.847, 2.305, 5.996], [9.849, 7.233, 7.205], [8.777, 4.199, 3.706], [7.789, 2.685, 9.055], [0.097, 3.58, 7.907], [0.306, 8.539, 0.641]], "Si": [[9.961, 3.098, 3.974], [9.614, 0.648, 5.975], [8.051, 9.872, 3.58], [9.227, 9.221, 0.465], [3.756, 0.662, 3.72], [6.448, 2.109, 4.402], [1.634, 3.871, 7.311], [7.526, 3.961, 10.134], [6.162, 7.124, 2.977], [5.041, 4.751, 4.47], [2.412, 3.216, 4.691], [7.466, 4.315, 2.739], [0.672, 7.264, 1.635], [0.962, 6.746, 7.512], [5.713, 6.622, 5.879], [8.454, 7.181, 2.296]], "Ta": [[0.177, 4.638, 9.875], [8.507, 3.002, 7.027], [4.18, 4.153, 9.626], [7.77, 0.535, 9.012], [2.137, 9.336, 6.154], [8.341, 1.493, 1.656], [4.248, 8.092, 8.376], [3.653, 7.084, 0.864]], "Y": [[4.681, 0.532, 0.235], [4.586, 1.416, 6.935], [2.298, 3.464, 1.857], [9.162, 7.654, 5.183], [1.843, 6.14, 4.131], [7.979, 6.866, 8.488]]}}, "structure_relaxed_by_dft": {"cubic_cell_side_angstrom": 10.409, "positions_angstrom": {"N": [[2.258, 7.321, 2.131], [8.626, 5.09, 9.793], [7.257, 5.978, 2.388], [7.341, 1.079, 3.32], [9.604, 2.322, 5.404], [8.872, 0.916, 7.424], [7.375, 8.285, 3.375], [3.492, 4.431, 4.16], [8.958, 9.862, 4.955], [2.518, 2.813, 6.324], [5.283, 6.476, 4.268], [9.952, 7.136, 2.975], [6.209, 3.713, 3.71], [3.235, 9.966, 4.768], [7.678, 3.345, 1.321], [1.034, 3.986, 4.006]], "O": [[3.678, 2.651, 0.674], [8.174, 4.743, 7.057], [0.827, 6.211, 9.035], [9.368, 0.544, 0.14], [4.58, 2.385, 8.809], [7.188, 7.154, 6.282], [6.015, 7.841, 8.73], [2.13, 7.923, 7.68], [1.21, 7.892, 5.306], [2.499, 4.12, 8.722], [0.78, 0.16, 6.289], [5.422, 4.984, 6.147], [8.894, 9.918, 2.12], [4.28, 0.326, 2.23], [8.315, 7.841, 0.808], [8.562, 9.128, 9.281], [1.548, 5.471, 6.622], [6.871, 0.855, 0.407], [3.779, 8.864, 10.228], [6.114, 0.251, 8.302], [2.641, 1.947, 3.582], [5.965, 4.486, 9.824], [3.571, 9.897, 7.577], [0.586, 5.623, 1.064], [3.495, 5.118, 0.962], [5.167, 7.541, 1.787], [9.921, 2.153, 2.66], [4.477, 7.461, 6.58], [4.965, 1.459, 4.609], [0.58, 3.121, 0.292], [3.783, 6.457, 9.335], [6.853, 2.306, 5.974], [9.886, 7.246, 7.191], [8.805, 4.264, 3.675], [7.814, 2.667, 9.005], [0.137, 3.649, 7.897], [0.303, 8.478, 0.63]], "Si": [[9.972, 3.167, 3.963], [9.658, 0.646, 5.933], [8.031, 9.901, 3.563], [9.246, 9.219, 0.467], [3.757, 0.703, 3.674], [6.451, 2.136, 4.37], [1.688, 3.893, 7.304], [7.468, 3.908, 10.1], [6.136, 7.137, 3.017], [5.072, 4.753, 4.519], [2.435, 3.217, 4.69], [7.48, 4.347, 2.73], [0.634, 7.194, 1.649], [0.999, 6.771, 7.542], [5.704, 6.62, 5.941], [8.412, 7.232, 2.305]], "Ta": [[0.053, 4.651, 9.81], [8.535, 2.991, 6.967], [4.095, 3.964, 9.773], [7.826, 0.51, 8.948], [2.185, 9.359, 6.143], [8.399, 1.508, 1.604], [4.24, 8.094, 8.418], [3.628, 7.115, 0.849]], "Y": [[4.681, 0.653, 0.165], [4.594, 1.343, 6.933], [1.999, 3.561, 1.841], [9.208, 7.66, 5.169], [2.01, 6.185, 4.217], [8.001, 6.909, 8.452]]}}, "run_times": ["a learned potential's quench at 7 K/ps in LAMMPS, 4 melts to a run, 4 runs (398 to 401 atoms): 4,057 to 4,142 s each on 4 vCPUs (AMD EPYC).", "a learned potential's quench of 6 small cells in LAMMPS (83 atoms): 246 s on 4 vCPUs (AMD EPYC).", "r²SCAN relaxation, 6 runs (80 to 83 atoms): 44 to 169 s each on 16 vCPUs (AMD EPYC, Intel Xeon).", "r²SCAN single point, 6 runs (80 to 83 atoms): 6 to 11 s each on 16 vCPUs (AMD EPYC, Intel Xeon).", "HSE06 single point, 6 runs (80 to 83 atoms): 14 to 25 s each on 16 vCPUs (AMD EPYC, Intel Xeon)."]}